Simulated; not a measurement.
{"material": "amorphous Al₄₅Ta₃₇Si₁₈ oxide", "family": "silicate, aluminate and oxynitride glasses", "design": {"Al": 45, "Mg": 0, "Sr": 0, "La": 0, "Y": 0, "Sc": 0, "Ta": 37, "Ti": 0, "nitrogen": 0}, "nominal_atomic_percent": {"Al": 15.2, "Ta": 12.5, "Si": 6.08, "O": 66.22}, "method": "One small cell of this glass, which a learned potential quenched from the melt. r²SCAN in the DFT code relaxed the atoms without spin, in a cell whose volume the potential had set, and HSE06 was run on the result. A gap lies between a cell's highest filled and lowest empty levels at Γ, so tail and defect states count. The formation energy is from the elements' crystals and O₂ and N₂ molecules, with no correction. The quench is many orders of magnitude faster than any real melt's, and the glass has no hydrogen or pores, so a deposited film may be denser or lighter. This composition may crystallise or unmix when it is really melted.", "check_against_measurements": "None of these values has been checked against measurements.", "atoms_in_the_cell": {"Al": 12, "O": 53, "Si": 5, "Ta": 10}, "shows_crystalline_order": false, "formation_energy_ev_per_atom": -2.982, "r2scan_gap_ev": 4.139, "hse06_gap_ev": 5.268, "relaxation": {"converged": true, "steps": 10, "energy_change_ev": -0.226, "largest_force_left_ev_per_angstrom": 0.033}, "structure_from_the_learned_potential": {"cubic_cell_side_angstrom": 10.424, "positions_angstrom": {"Al": [[4.44, 7.204, 8.81], [5.545, 0.385, 1.254], [2.718, 5.637, 0.796], [1.553, 1.376, 7.353], [5.321, 7.464, 0.867], [2.282, 0.747, 4.85], [7.758, 7.083, 10.101], [5.139, 3.961, 8.176], [9.831, 2.239, 4.953], [3.061, 9.259, 0.181], [9.59, 0.252, 7.511], [2.075, 9.108, 7.615]], "O": [[6.043, 7.251, 9.627], [8.624, 5.687, 0.256], [7.023, 3.497, 1.259], [0.865, 1.719, 3.963], [3.034, 0.571, 10.321], [9.163, 9.453, 3.54], [4.539, 7.838, 7.098], [4.095, 3.166, 9.309], [0.761, 10.222, 8.206], [9.23, 3.018, 0.108], [6.581, 0.229, 2.652], [6.586, 0.958, 10.398], [1.799, 9.718, 3.931], [2.507, 10.417, 6.5], [3.656, 4.192, 1.218], [0.048, 0.417, 1.764], [1.239, 5.799, 4.792], [6.743, 3.667, 8.824], [2.358, 2.379, 6.048], [8.262, 1.469, 4.776], [1.894, 7.544, 6.791], [7.997, 5.372, 2.92], [3.515, 4.735, 5.2], [3.823, 6.796, 0.099], [7.191, 7.636, 1.376], [7.09, 7.321, 6.702], [4.72, 9.195, 0.999], [3.797, 1.384, 4.221], [9.682, 3.939, 5.341], [6.76, 7.506, 3.958], [9.537, 6.774, 6.529], [9.46, 2.711, 2.687], [4.2, 7.159, 4.798], [8.641, 7.831, 8.832], [5.384, 3.513, 3.809], [8.829, 9.351, 6.667], [5.191, 2.993, 6.725], [8.5, 1.216, 8.454], [3.141, 8.619, 8.962], [5.586, 5.94, 2.045], [1.899, 4.918, 7.265], [6.213, 9.789, 5.354], [1.621, 2.579, 8.774], [1.693, 4.902, 10.0], [4.361, 5.58, 7.867], [0.13, 7.399, 3.044], [4.63, 1.962, 1.439], [1.713, 8.796, 1.182], [1.532, 2.549, 1.421], [2.409, 6.209, 2.389], [10.159, 4.433, 8.087], [10.387, 1.45, 6.458], [0.191, 4.942, 2.339]], "Si": [[7.01, 6.596, 2.667], [8.54, 7.866, 7.236], [1.033, 6.059, 3.164], [1.245, 4.197, 8.641], [0.391, 1.879, 2.358]], "Ta": [[0.609, 9.2, 2.653], [5.342, 3.78, 2.021], [8.995, 4.351, 1.537], [0.106, 5.231, 6.308], [7.63, 10.312, 4.117], [5.748, 7.998, 5.57], [7.678, 2.308, 9.697], [3.243, 6.312, 6.276], [4.072, 2.948, 5.277], [3.02, 2.383, 0.177]]}}, "structure_relaxed_by_dft": {"cubic_cell_side_angstrom": 10.424, "positions_angstrom": {"Al": [[4.418, 7.202, 8.798], [5.59, 0.414, 1.234], [2.732, 5.624, 0.795], [1.565, 1.36, 7.33], [5.311, 7.467, 0.855], [2.332, 0.716, 4.832], [7.745, 7.053, 10.106], [5.158, 3.911, 8.149], [9.836, 2.284, 4.892], [3.057, 9.298, 0.184], [9.6, 0.291, 7.493], [2.056, 9.092, 7.603]], "O": [[6.029, 7.239, 9.624], [8.593, 5.659, 0.304], [7.025, 3.458, 1.235], [0.944, 1.727, 3.996], [2.994, 0.617, 10.321], [9.14, 9.5, 3.573], [4.499, 7.785, 7.078], [4.11, 3.072, 9.238], [0.756, 10.226, 8.194], [9.25, 2.99, 0.186], [6.619, 0.277, 2.642], [6.635, 0.963, 10.374], [1.806, 9.685, 3.917], [2.495, 10.384, 6.476], [3.683, 4.18, 1.169], [0.069, 0.444, 1.807], [1.254, 5.815, 4.792], [6.752, 3.704, 8.857], [2.472, 2.359, 6.111], [8.247, 1.486, 4.83], [1.871, 7.481, 6.854], [7.943, 5.335, 2.936], [3.591, 4.71, 5.218], [3.8, 6.82, 0.092], [7.169, 7.616, 1.39], [7.031, 7.388, 6.745], [4.734, 9.222, 0.975], [3.849, 1.339, 4.219], [9.687, 3.98, 5.368], [6.711, 7.463, 3.968], [9.452, 6.798, 6.502], [9.505, 2.718, 2.827], [4.13, 7.189, 4.792], [8.64, 7.815, 8.847], [5.424, 3.456, 3.774], [8.796, 9.384, 6.695], [5.271, 2.927, 6.698], [8.539, 1.298, 8.432], [3.151, 8.655, 8.961], [5.554, 5.92, 2.025], [1.876, 4.886, 7.215], [6.155, 9.777, 5.323], [1.583, 2.569, 8.758], [1.758, 4.841, 9.972], [4.348, 5.547, 7.868], [0.099, 7.413, 3.06], [4.627, 1.968, 1.407], [1.73, 8.813, 1.199], [1.542, 2.568, 1.454], [2.373, 6.209, 2.369], [10.153, 4.496, 8.099], [10.41, 1.469, 6.425], [0.163, 4.974, 2.324]], "Si": [[6.97, 6.561, 2.664], [8.503, 7.898, 7.252], [1.008, 6.083, 3.17], [1.243, 4.183, 8.606], [0.429, 1.891, 2.409]], "Ta": [[0.607, 9.211, 2.651], [5.359, 3.755, 2.004], [8.972, 4.334, 1.575], [0.074, 5.283, 6.323], [7.627, 10.356, 4.129], [5.719, 8.001, 5.55], [7.706, 2.33, 9.696], [3.242, 6.294, 6.253], [4.115, 2.905, 5.28], [2.989, 2.428, 0.141]]}}, "run_times": ["a learned potential's quench at 7 K/ps in LAMMPS, 4 melts to a run, 4 runs (397 to 402 atoms): 3,960 to 4,560 s each on 4 vCPUs (AMD EPYC).", "a learned potential's quench of 6 small cells in LAMMPS (80 atoms): 295 s on 4 vCPUs (AMD EPYC).", "r²SCAN relaxation, 6 runs (80 atoms): 47 to 100 s each on 16 vCPUs (Intel Xeon).", "r²SCAN single point, 6 runs (80 atoms): 7 to 29 s each on 16 vCPUs (Intel Xeon).", "HSE06 single point, 6 runs (80 atoms): 16 to 50 s each on 16 vCPUs (Intel Xeon)."]}